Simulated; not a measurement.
{"material": "P4₂/mnm FeF₂(101) on P4₂/mnm TiO₂(100)", "family": "junctions of semiconductors and insulators", "design": {"substrate": "TiO2", "film": "FeF2", "fit": 1}, "method": "One abrupt interface between two stoichiometric slabs in vacuum, at 0 K, with the film strained to the substrate. Indices are on the axes of each space group's standard setting. Each crystal was relaxed beforehand in r²SCAN+rVV10 in VASP. The learned potential PET-MAD ranked its faces and endings, and with D3 chose the arrangement, and but for magnetic metals and some other magnets set the film's thinning and inner displacements and each slab's far face, which DFT holds as they are. r²SCAN+rVV10 in our DFT code (PAW, 480 eV, dipole correction) relaxed up to 6 Å on each side of the interface, and the same atoms of each slab alone, for up to three pairs of endings. The values are those of the pair with the highest work of separation less the cost of its two cuts, which is the potential's less what the bare slabs gain in DFT. Band edges are those of the unstrained bulk crystals in HSE06, plus any spin–orbit shift from r²SCAN in VASP, lined up by the atoms' potentials in each slab's middle, and followed to the interface along any field there.", "check_against_measurements": {"summary": "The valence offsets were compared with published measurements on 103 pairs, whatever face was measured, and the conduction offsets on 40, many of them derived from measured gaps. They were 0.91 and 0.93 eV off (root mean square). Half of the valence offsets were within 0.38 eV, but 19 missed by over 1 eV, and the worst by 3.9 eV. Sorted afterwards, those with a face that is said to be made neutral by a partly filled plane, or with a warning of a field, did no better than predicting no change, and those with a gap of over 6 eV were about 1.2 eV off. The work and the dipole are unchecked. About a fifth of the library was added after this comparison: most of its magnets, ordered alloys and semimetals, every crystal of over 24 atoms, and those with Pr, Nd or a noble gas.", "properties": {"valence offset": {"bar": "missed, with a mean error in a change of 0.92 eV, against a bar of 0.35 and 1.76 for predicting no change", "least_change_taken_as_resolved": "0.95 eV"}, "conduction offset": {"bar": "missed, with a mean error in a change of 0.70 eV, against a bar of 0.35 and 1.42 for predicting no change", "least_change_taken_as_resolved": "0.95 eV"}}}, "warnings": ["HSE06 can miss a magnet's gap by over 1 eV. It makes those of iron(III)'s and chromium(III)'s oxides too wide, and those of manganese(II)'s compounds too narrow.", "Nothing tests how far the two crystals would react in time, or whether this interface could be grown. Other faces, endings or oxygen contents can give very different values."], "caution": "Some of these results are doubtful; see the notes after them.", "substrate": {"formula": "TiO2", "space_group": "P4_2/mnm", "lattice_lengths_A": [4.587, 4.587, 2.957], "face": "(100)", "cells_in_the_ending": 1, "outer_planes_before_relaxing": "O, Ti at 0.9 Å, O at 1.8 Å, O at 2.3 Å", "on_the_relaxed_bare_face": "each element's outermost atom lies at a depth of 0.0 Å for O and 1.0 Å for Ti", "hse06_gap_eV": 3.37, "r2scan_rvv10_gap_without_spin_orbit_coupling_eV": 2.21, "spin_orbit_coupling_included": false, "bare_ionisation_energy_eV": 8.38, "bare_electron_affinity_eV": 5.0}, "film": {"formula": "FeF2", "space_group": "P4_2/mnm", "lattice_lengths_A": [4.618, 4.618, 3.331], "face": "(101)", "cells_in_the_ending": 1, "outer_planes_before_relaxing": "F₂, Fe₂ at 0.8 Å, F₂ at 1.6 Å, F₂ at 2.7 Å", "on_the_relaxed_bare_face": "each element's outermost atom lies at a depth of 0.0 Å for F and 0.8 Å for Fe", "space_group_note": "The group is that without the spins. The cell was relaxed in a magnetic order of lower symmetry.", "note": "The lattice lengths are the unstrained crystal's, and the bare levels the strained film's.", "hse06_gap_eV": 3.71, "r2scan_rvv10_gap_without_spin_orbit_coupling_eV": 1.29, "spin_orbit_coupling_included": false, "bare_ionisation_energy_eV": 5.88, "bare_electron_affinity_eV": 2.17}, "fit": "1 cell of FeF₂(101) on 2 of TiO₂(100), with [010] along [010], in 27.1 Å² and 102 atoms; the film is strained by +3.9% and −0.7% in the plane and −1.6% along its normal", "values": {"valence_offset_eV": 1.28, "conduction_offset_eV": 1.62, "work_of_separation_J_per_m2": 1.71, "shortest_distance_across_A": 1.94, "interface_dipole_eV": -1.22, "alignment": "staggered (type II), with the lower conduction edge in TiO₂ and the higher valence edge in FeF₂"}, "standard_errors": {}, "definitions": {"valence_offset_eV": "The film's valence edge less the substrate's.", "conduction_offset_eV": "The film's conduction edge less the substrate's.", "work_of_separation_J_per_m2": "The energy to part the interface into two relaxed slabs, with the film still strained.", "shortest_distance_across_A": "The shortest distance between an atom of the substrate and one of the film.", "interface_dipole_eV": "How far joining raises the film's levels against the substrate's, from where a common vacuum level puts them."}, "search": ["the learned potential PET-MAD, with D3's dispersion, relaxed 32 placings, and has a work of separation of 1.80 J/m² for this one", "TiO₂ ends, before relaxing and in one cell of its face, in O, Ti at 0.9 Å, O at 1.8 Å, O at 2.3 Å", "FeF₂ ends, before relaxing and in one cell of its face, in F₂, Fe₂ at 0.8 Å, F₂ at 1.6 Å, F₂ at 2.7 Å", "the potential has no spin, and was given Zn in place of Fe"], "other_endings": [], "bonding": "shortest distance across 1.94 Å (Fe–O, the film's atom first); contacts within 1.17 times their covalent radii and 0.7 Å of both atoms' shortest: Fe–O 7.4 per nm² at 1.94–1.99 Å, F–Ti 7.4 per nm² at 2.11–2.16 Å", "magnetism": ["bulk FeF₂ is antiferromagnetic, with 3.7 µB on Fe, which came lowest from 7 collinear starts in VASP's r²SCAN before it was relaxed; longer and non-collinear orders weren't tried, and the real crystal's may differ", "in our DFT code's spheres, which differ from VASP's, its magnetic atoms nearest the interface have 3.4 to 3.5 µB on Fe, against 3.3 µB on Fe at the bare face; inside the slab they have 3.4 µB on Fe", "FeF₂'s cells are counted as magnetic ones, and its slab's moments needn't cancel", "with spins started as in the bulk, the joined cell has 0.0 µB, and its parts 0.0"], "moments_of_the_structures_atoms_bohr_magnetons": [0.0, -0.0, 0.0, 0.0, -0.0, 0.0, 0.0, -0.0, 0.0, 0.0, -0.0, 0.0, 0.0, -0.0, 0.0, 0.0, -0.0, 0.0, 0.0, -0.01, -0.0, 0.0, -0.01, -0.05, 0.0, -0.0, 0.0, 0.0, -0.0, 0.0, 0.0, -0.0, 0.0, 0.0, -0.0, 0.0, 0.0, -0.0, 0.0, 0.0, -0.0, 0.0, 0.0, -0.01, -0.0, 0.0, -0.01, 0.04, 0.01, -0.01, 3.32, -3.32, -0.01, 0.01, -0.03, 0.03, 3.4, -3.41, -0.02, 0.02, -0.01, 0.01, 3.41, -3.4, -0.01, 0.01, -0.01, 0.0, 3.41, -3.4, -0.01, 0.01, -0.01, 0.01, 3.41, -3.4, -0.01, 0.01, -0.01, 0.01, 3.41, -3.4, -0.01, 0.01, -0.01, 0.01, 3.41, -3.4, -0.01, 0.0, -0.01, 0.01, 3.4, -3.4, -0.02, -0.0, -0.01, 0.03, 3.47, -3.38, 0.02, -0.0], "structure": {"cell_A": [[0.0, 4.587, 0.0], [-5.915, 0.0, 0.0], [0.0, 0.0, 56.0]], "symbols": "O Ti O O Ti O O Ti O O Ti O O Ti O O Ti O O Ti O O Ti O O Ti O O Ti O O Ti O O Ti O O Ti O O Ti O O Ti O O Ti O F F Fe Fe F F F F Fe Fe F F F F Fe Fe F F F F Fe Fe F F F F Fe Fe F F F F Fe Fe F F F F Fe Fe F F F F Fe Fe F F F F Fe Fe F F", "substrate_atoms": 48, "positions_from_the_learned_potential_A": [[-2.96, 1.71, 7.42], [-1.48, 2.21, 8.39], [-2.95, 3.41, 9.17], [-1.48, 1.0, 9.76], [-2.97, 4.55, 10.63], [-1.48, 3.74, 11.53], [-2.96, 1.45, 12.04], [-1.48, 2.29, 12.95], [-2.96, 3.19, 13.85], [-1.48, 0.9, 14.34], [-2.96, 0.0, 15.24], [-1.48, 3.69, 16.14], [-2.96, 1.4, 16.64], [-1.48, 2.29, 17.54], [-2.96, 3.19, 18.43], [-1.48, 0.9, 18.93], [-2.96, 0.0, 19.83], [-1.48, 3.72, 20.71], [-2.97, 1.42, 21.24], [-1.47, 2.27, 22.15], [-2.95, 3.28, 22.98], [-1.49, 1.03, 23.55], [-2.96, 4.54, 24.38], [-1.48, 3.82, 25.29], [-0.0, 1.71, 7.42], [-4.44, 2.21, 8.39], [-5.91, 3.41, 9.17], [-4.44, 1.0, 9.76], [-0.01, 4.55, 10.63], [-4.44, 3.74, 11.53], [-5.91, 1.45, 12.04], [-4.44, 2.29, 12.95], [0.0, 3.19, 13.85], [-4.44, 0.9, 14.34], [0.0, 0.0, 15.24], [-4.44, 3.69, 16.14], [0.0, 1.4, 16.64], [-4.44, 2.29, 17.54], [0.0, 3.19, 18.43], [-4.44, 0.9, 18.93], [0.0, 0.0, 19.83], [-4.44, 3.72, 20.72], [-5.91, 1.42, 21.24], [-4.43, 2.28, 22.13], [-0.01, 3.28, 22.99], [-4.44, 1.04, 23.6], [-5.89, 4.53, 24.4], [-4.43, 3.71, 25.25], [-2.2, 3.74, 48.58], [-5.16, 3.44, 48.58], [-0.83, 2.62, 47.8], [-3.79, 4.55, 47.8], [-5.63, 1.11, 47.12], [-2.67, 1.49, 47.12], [-4.06, 3.81, 45.97], [-1.1, 3.37, 45.98], [-2.78, 2.39, 45.3], [-5.74, 0.2, 45.3], [-1.5, 1.06, 44.51], [-4.46, 1.54, 44.5], [-5.79, 3.85, 43.49], [-2.8, 3.33, 43.51], [-4.6, 2.44, 42.71], [-1.64, 0.15, 42.71], [-3.4, 1.03, 41.93], [-0.48, 1.55, 41.91], [-1.9, 3.85, 40.83], [-4.82, 3.33, 40.85], [-0.7, 2.44, 40.05], [-3.66, 0.15, 40.05], [-5.43, 1.03, 39.27], [-2.5, 1.55, 39.25], [-3.92, 3.85, 38.17], [-0.93, 3.33, 38.19], [-2.73, 2.44, 37.39], [-5.69, 0.15, 37.39], [-1.54, 1.03, 36.61], [-4.53, 1.55, 36.59], [-0.03, 3.85, 35.51], [-2.95, 3.33, 35.53], [-4.75, 2.44, 34.73], [-1.79, 0.15, 34.73], [-3.56, 1.03, 33.95], [-0.64, 1.55, 33.93], [-2.05, 3.85, 32.85], [-4.98, 3.33, 32.87], [-0.86, 2.44, 32.07], [-3.82, 0.15, 32.07], [-5.58, 1.03, 31.3], [-2.66, 1.55, 31.27], [-3.98, 3.8, 30.29], [-1.03, 3.36, 30.29], [-2.72, 2.43, 29.49], [-5.61, 0.12, 29.5], [-1.35, 1.12, 28.72], [-4.32, 1.45, 28.6], [-5.8, 3.68, 27.79], [-2.87, 3.41, 27.77], [-4.47, 2.46, 26.8], [-1.52, 0.11, 27.06], [-2.98, 1.23, 26.03], [-5.91, 1.27, 26.01]], "relaxed_positions_A": [[-2.96, 1.71, 7.42], [-1.48, 2.21, 8.39], [-2.95, 3.41, 9.17], [-1.48, 1.0, 9.76], [-2.97, 4.55, 10.63], [-1.48, 3.74, 11.53], [-2.96, 1.45, 12.04], [-1.48, 2.29, 12.95], [-2.96, 3.19, 13.85], [-1.48, 0.9, 14.34], [-2.96, 0.0, 15.24], [-1.48, 3.69, 16.14], [-2.96, 1.4, 16.64], [-1.48, 2.29, 17.54], [-2.96, 3.19, 18.43], [-1.48, 0.9, 18.93], [-2.96, 0.0, 19.83], [-1.48, 3.71, 20.72], [-2.97, 1.42, 21.24], [-1.48, 2.28, 22.13], [-2.96, 3.28, 22.99], [-1.5, 1.03, 23.55], [-2.99, 4.53, 24.35], [-1.48, 3.83, 25.31], [-0.0, 1.71, 7.42], [-4.44, 2.21, 8.39], [-5.91, 3.41, 9.17], [-4.44, 1.0, 9.76], [-0.01, 4.55, 10.63], [-4.44, 3.74, 11.53], [-5.91, 1.45, 12.04], [-4.44, 2.29, 12.95], [0.0, 3.19, 13.85], [-4.44, 0.9, 14.34], [0.0, 0.0, 15.24], [-4.44, 3.69, 16.14], [0.0, 1.4, 16.64], [-4.44, 2.29, 17.54], [0.0, 3.19, 18.43], [-4.44, 0.9, 18.93], [0.0, 0.0, 19.83], [-4.44, 3.71, 20.73], [-5.91, 1.41, 21.24], [-4.44, 2.29, 22.1], [-0.01, 3.28, 22.99], [-4.44, 1.04, 23.59], [-5.91, 4.56, 24.35], [-4.45, 3.73, 25.25], [-2.05, 3.73, 48.75], [-5.01, 3.43, 48.74], [-0.68, 2.62, 47.96], [-3.64, 4.54, 47.96], [-5.48, 1.1, 47.29], [-2.52, 1.48, 47.29], [-3.91, 3.8, 46.14], [-0.94, 3.36, 46.14], [-2.63, 2.38, 45.46], [-5.59, 0.19, 45.46], [-1.35, 1.05, 44.68], [-4.31, 1.53, 44.67], [-5.64, 3.84, 43.65], [-2.65, 3.32, 43.67], [-4.44, 2.43, 42.87], [-1.49, 0.14, 42.87], [-3.25, 1.02, 42.1], [-0.33, 1.54, 42.07], [-1.75, 3.84, 40.99], [-4.67, 3.32, 41.01], [-0.55, 2.43, 40.21], [-3.51, 0.14, 40.21], [-5.28, 1.02, 39.44], [-2.35, 1.54, 39.41], [-3.77, 3.84, 38.33], [-0.78, 3.32, 38.35], [-2.58, 2.43, 37.55], [-5.53, 0.14, 37.55], [-1.38, 1.02, 36.78], [-4.38, 1.54, 36.75], [0.12, 3.84, 35.67], [-2.8, 3.32, 35.7], [-4.6, 2.43, 34.89], [-1.64, 0.14, 34.89], [-3.41, 1.02, 34.12], [-0.49, 1.54, 34.09], [-1.9, 3.84, 33.01], [-4.83, 3.32, 33.04], [-0.71, 2.43, 32.23], [-3.67, 0.14, 32.23], [-5.43, 1.02, 31.46], [-2.51, 1.54, 31.43], [-3.9, 3.76, 30.39], [-0.93, 3.39, 30.37], [-2.68, 2.44, 29.56], [-5.57, 0.11, 29.55], [-1.41, 1.1, 28.78], [-4.36, 1.41, 28.68], [-5.79, 3.61, 27.79], [-2.91, 3.46, 27.81], [-4.46, 2.48, 26.79], [-1.51, 0.13, 27.03], [-3.03, 1.27, 26.06], [-5.94, 1.27, 26.02]], "largest_force_eV_per_A": 0.071}, "notes_on_the_results": {"warnings": ["The slab of FeF₂ carries a field, by which its levels are put 0.15 eV higher at the interface than in its middle. The values are less sure for that.", "FeF₂'s d shells can be filled in several ways of nearly equal energy, and no lower one was sought, in the bulk or in a slab. Its gap and the work are less sure for that."]}, "run_times": ["structure search with the learned potential PET-MAD and D3 (102 atoms): 130 s on 16 vCPUs (Intel Xeon).", "r²SCAN+rVV10 potentials and edges of a bulk crystal in our DFT code, 2 runs (6 atoms): 4 to 6 s each on 16 vCPUs (AMD EPYC).", "HSE06 band edges of a bulk crystal in our DFT code, 2 runs (6 atoms): 6 to 11 s each on 16 vCPUs (AMD EPYC).", "r²SCAN+rVV10 relaxation of a slab in our DFT code, 3 runs (48 to 102 atoms): 40 to 1,536 s each on 16 vCPUs (AMD EPYC).", "r²SCAN+rVV10 single point of a slab in our DFT code, 3 runs (48 to 102 atoms): 23 to 595 s each on 16 vCPUs (AMD EPYC)."]}